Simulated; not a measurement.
{"formula": "TiMn4Co10Ga5", "space_group": "R-3m", "property": "orbital make-up of the electronic states", "method": {"name": "r²SCAN, with Löwdin's projections of the states", "program": "our DFT code", "known_error": "In our tests on 61 crystals, our DFT code and VASP agreed within 0.05 eV on a centre and 1 point on a share nine times in ten, but another choice of orbitals often changes a share by 10 to 60% of itself, and typically moves a centre by 0.1 eV, or by 0.3 for an early metal's d and 0.7 for a metal's p."}, "notes": ["Our DFT code projects the states on free atoms' orbitals, made orthogonal by Löwdin's method, and our own script averages over energy, so counts and shares are approximate.", "A shell's centre is the mean energy of the middle 80% of its filled states, over all its element's atoms, and its marks are the means around their 10% and 90% points. Its count includes its share of the bonds, so a formally empty shell has one too.", "Energies are from the Fermi level, and states are counted down to −12 eV, or −17 for Ti 3d, Ga 4s and Ga 4p. A shell may have gaps between its marks, so its centre is a mean and needn't be a level. Weight in a distant band can pull a mark far out, and the centre too.", "Densities of states are of both spins, and are converged to about 5%, except beside narrow peaks and in dips. Those at the Fermi level are averaged over about 0.1 eV, so beside a steep edge they take in its tail.", "The rest of the states lies in shells that aren't named, such as most elements' outer s, or in no orbital, as between the atoms. Most metals' empty p shells aren't projected on, so their neighbours' counts and shares take in part of that weight.", "The remaining notes are on the crystal's structure and ground state.", "r²SCAN can give a metal moments that are too large, or that the real one lacks, and can choose the wrong order."], "caution": "The crystal's structure or ground state is in some doubt; see the notes after the results.", "structure": {"cell": {"a": 4.039, "c": 49.542}, "sites": [["Ti", "3a", 0, 0, 0], ["Mn", "6c", 0, 0, 0.2011], ["Mn", "6c", 0, 0, 0.4004], ["Co", "6c", 0, 0, 0.05], ["Co", "6c", 0, 0, 0.151], ["Co", "6c", 0, 0, 0.2498], ["Co", "6c", 0, 0, 0.3501], ["Co", "6c", 0, 0, 0.4504], ["Ga", "3b", 0, 0, 0.5], ["Ga", "6c", 0, 0, 0.1001], ["Ga", "6c", 0, 0, 0.2991]], "relaxed_in": "r²SCAN", "starting_structure": "a guess, made by putting other elements into another crystal's structure, and relaxing or resizing it with learned potentials"}, "values": {"filled_shells": {"Ti 3d": {"electrons_per_atom": 2.9, "centre_eV": -2.48, "lower_mark_eV": -5.1, "upper_mark_eV": -1.1}, "Mn 3d": {"electrons_per_atom": 5.7, "centre_eV": -2.3, "lower_mark_eV": -4.3, "upper_mark_eV": -0.8}, "Co 3d": {"electrons_per_atom": 7.9, "centre_eV": -1.8, "lower_mark_eV": -3.7, "upper_mark_eV": -0.6}, "Ga 4s": {"electrons_per_atom": 1.2, "centre_eV": -7.57, "lower_mark_eV": -9.3, "upper_mark_eV": -3.4}, "Ga 4p": {"electrons_per_atom": 2.7, "centre_eV": -3.72, "lower_mark_eV": -6.2, "upper_mark_eV": -1.2}}, "states_at_the_fermi_level_per_eV_per_atom": 0.43, "mean_states_per_eV_per_atom_in_ranges_from_the_fermi_level": {"−1.5 to 0 eV": 1.64, "−0.3 to 0 eV": 0.58, "0 to 0.3 eV": 0.37, "0 to 1.5 eV": 0.37}, "shares_at_the_fermi_level_percent": {"Co 3d": 60, "Mn 3d": 18, "Ga 4p": 10, "Ti 3d": 3, "Ga 4s": 1, "the rest": 7}, "states_at_the_fermi_level_per_eV_per_atom_of_its_element": {"Ti 3d": 0.28, "Mn 3d": 0.39, "Co 3d": 0.52, "Ga 4s": 0.022, "Ga 4p": 0.17}}, "ground_state": {"method": "r²SCAN", "program": "our DFT code", "energy_above_hull_meV_per_atom": 0, "magnetic_order": "antiferromagnetic", "kind_of_order_is_decided_in_this_method": false}, "notes_on_the_results": {"notes": ["Within 1.5 eV of the Fermi level the density of states, per eV and atom and averaged over about 0.1 eV, is highest (2.98) at −1.25 eV. It stays above half of that from −1.98 to −0.68 eV, which reaches beyond those 1.5 eV. Within 1.5 eV of the Fermi level it is lowest (0.30) at +0.40 eV.", "The remaining notes are on the crystal's structure and ground state.", "The magnetic order is undecided, since the lowest states are too close to rank with confidence."]}, "run_times": {"this_property": ["Our DFT code, r²SCAN single point with density of states (40 atoms, 10×10×10 k-mesh, 19×19×19 k-mesh for the density of states, spin-polarised): 2.4 h on 16 vCPUs (Intel Xeon)."]}}